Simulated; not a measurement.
{"property": "ideal biaxial strength", "host": "NbN", "host_structure": "rock-salt", "load": "biaxial tension in (1 1 1)", "series": ["Ideal strengths of rock-salt NbN", "The ideal strength of rock-salt crystals in biaxial tension in (1 1 1)"], "definition": "The crystal is stretched equally along x and y, in (1 1 1), as in a strained film. It is free along the normal, and its atoms relax. The stress is the mean of xx and yy. The x axis is along [1 -1 0]. The ideal strength is the first peak of the true stress against the engineering strain, along a path that keeps the cell's periodicity and the symmetry that the load leaves. It is an upper bound for a crystal with no defects, and real ones usually fail far below it.", "method": "r²SCAN, PBEsol and RPBE each relaxed the crystal and followed its own path, in VASP 6.6.1 (a patched build), in a cell of 2 atoms with 6,859 k-points and Methfessel–Paxton smearing of 0.2 eV. All values are from plane waves to 600 eV and the PAW datasets Nb_sv_GW and N_GW_new. Stresses were corrected for the basis's Pulay stress. An optimiser of ours relaxed whatever the load's symmetry leaves free, until what was left should change the stress by about 1% or 0.02 GPa, though a point, even the peak, can be some 6% high where the crystal is about to give way. The highest point was then nudged, within that symmetry, and relaxed again more tightly. A fall of under 2% or 0.12 GPa isn't counted as a peak. The peak is the highest calculated point, so its strain can be off by half a step, and its stress can be about 2% low. The runs had no spin, and at the highest stress a start from parallel moments found no lower state. There is no spin–orbit coupling, zero-point motion or temperature.", "known_errors": "Values of this sort haven't been checked against measurements. In a sample of cases, a finer k-mesh with less smearing moved most peaks by under 1%, but several metals' by up to 7%. Where a curve pauses, the mesh can also decide whether that pause counts as the first peak, and so change the value severalfold. Single points in a second code, our DFT code, on the same structures gave most peak stresses within 2%, and all over 1 GPa within 6%. A metal's first slope is less certain than its peak. ", "doubts": ["Some of these results are doubtful; see the notes after them."], "peak_stress_GPa": {"r2SCAN": 35.1, "PBEsol": 36.2, "RPBE": 33.5}, "agreement": "The methods span 2.7 GPa, or 8% of their mean size.", "strain_at_the_peak_percent": {"r2SCAN": 12.9, "PBEsol": 13.0, "RPBE": 14.0}, "how_the_path_ends": {"r2SCAN, PBEsol and RPBE": "The stress passes through a smooth peak."}, "earlier_instability": "Whether a distortion that the path forbids sets in earlier wasn't tested.", "peak_stress_over_modulus_under_this_load_r2SCAN": 0.113, "unstrained_crystal": {"space_group": "Fm-3m (225)", "conventional_cell_to_which_the_indices_refer": {"r2SCAN": {"a_ang": 4.411}, "PBEsol": {"a_ang": 4.381}, "RPBE": {"a_ang": 4.442}}, "modulus_under_this_load_from_the_elastic_constants_r2SCAN_GPa": 309, "the_same_from_a_parabola_through_the_path's_first_three_points_r2SCAN_GPa": 290, "structure_r2SCAN": {"cell_ang": [[-1.56, -0.9, 2.547], [1.56, -0.9, 2.547], [0.0, 1.801, 2.547]], "atoms_ang": ["Nb 0.000 0.000 0.000", "N 0.000 0.000 3.820"]}}, "path_r2SCAN": {"columns": ["strain_percent", "stress_GPa", "energy_meV_per_atom", "volume_change_percent", "strain_along_z_percent", "the_Nb–N_bond_that_stretches_most_ang"], "rows": ["0.0 | 0.0 | 0.0 | 0.0 | 0.0 | 2.206", "0.8 | 2.51 | 1.3 | 0.5 | -1.1 | 2.21", "2.0 | 6.98 | 8.8 | 1.5 | -2.4 | 2.217", "4.0 | 15.1 | 38.3 | 3.4 | -4.4 | 2.234", "6.0 | 22.0 | 87.9 | 5.3 | -6.3 | 2.251", "8.0 | 28.1 | 154.5 | 7.0 | -8.2 | 2.269", "10.0 | 32.3 | 235.0 | 8.4 | -10.4 | 2.286", "12.0 | 34.7 | 322.7 | 9.0 | -13.1 | 2.301", "12.9 | 35.1 | 364.4 | 9.0 | -14.5 | 2.306", "14.0 | 34.6 | 412.7 | 8.6 | -16.4 | 2.312", "16.0 | 18.3 | 486.4 | 2.5 | -23.9 | 2.303"]}, "path_PBEsol_strain_percent_and_stress_GPa": "0.0 0.02; 0.8 2.65; 2.0 7.26; 4.0 15.5; 6.0 22.4; 8.0 28.5; 10.0 33.0; 12.0 35.7; 13.0 36.2; 14.0 35.9; 16.0 23.7", "path_RPBE_strain_percent_and_stress_GPa": "0.0 0.0; 0.8 2.38; 2.0 6.53; 4.0 13.9; 6.0 20.2; 8.0 25.8; 10.0 30.0; 12.0 32.7; 13.0 33.4; 14.0 33.5; 14.5 33.1; 15.0 32.2; 16.0 26.8", "at_the_highest_stress_r2SCAN": {"space_group": "R-3m (166)", "stresses_xx_yy_zz_yz_xz_xy_GPa_tension_positive": [35.1, 35.1, -0.04, 0.0, 0.0, 0.0], "bonds_in_the_cell_with_their_lengths_unstrained_and_here_ang": ["6 Nb–N: 2.21 to 2.31"], "structure": {"cell_ang": [[-1.761, -1.017, 2.177], [1.761, -1.017, 2.177], [0.0, 2.034, 2.177]], "atoms_ang": ["Nb 0.000 0.000 0.000", "N 0.000 0.000 3.265"]}}, "notes_on_the_results": {"doubts": ["In r²SCAN this structure is unstable, or nearly so, even with no load: its lowest phonon is 10.63i THz at q = (1, 0, 0), and its stiffness's least eigenvalue 65 GPa. So the values are those of a crystal that may distort only as far as its cell and symmetry allow."]}, "run_times": ["r²SCAN relaxation of the crystal, in VASP (2 atoms): 236 s on 16 vCPUs (AMD EPYC).", "r²SCAN relaxations along the path, in VASP (2 atoms): 813 s on 16 vCPUs (AMD EPYC).", "r²SCAN single point at the peak, and a trial of moments, in VASP (2 atoms): 133 s on 16 vCPUs (AMD EPYC).", "r²SCAN phonons and stiffness of the unstrained crystal, in VASP (32 atoms): 1,717 s on 32 vCPUs (AMD EPYC).", "PBEsol relaxation of the crystal, in VASP (2 atoms): 28 s on 16 vCPUs (Intel Xeon).", "PBEsol relaxations along the path, in VASP (2 atoms): 302 s on 16 vCPUs (Intel Xeon).", "RPBE relaxation of the crystal, in VASP (2 atoms): 28 s on 16 vCPUs (AMD EPYC).", "RPBE relaxations along the path, in VASP (2 atoms): 506 s on 16 vCPUs (AMD EPYC)."]}